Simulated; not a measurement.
{"series": "Core-level shifts of the host's atoms around a guest on a site of Be next to a vacancy of O in wurtzite BeO", "what_changes": "the guest and the charge, and with them at times the shape or the kind of site", "about": "These values are gathered from the members' own records, and the series may have further members that aren't given here. A pair of members is compared in the methods that have both. The methods disagree on it if two put it in opposite orders, each by more than any stated margin, and it's otherwise too close to tell if one is within that margin. Signs are counted likewise. A percentage is null where the mean size is within the margin. Agreement between methods doesn't show that they're right.", "quantities": [{"quantity": "the O 1s shift of any O that is bonded to H, or else of the defect's own O, or else of the one whose bonds it changes most, or if our count of bonds finds none, of the one within 5.5 Å that has the largest initial-state shift, against its own site in the perfect crystal (or, if it's on none, the mean of the sites), in eV", "methods_and_checks": ["Each is a ΔSCF shift in VASP, with a whole core hole, on r²SCAN's structure in a cell of 224 sites, and is positive for a higher binding energy. A small v is a vacancy. This method missed its lab check: r²SCAN's shifts of hosts' atoms were a mean 56% off those measured for the same bonds at surfaces, at interfaces and in films, mostly too large at charged defects and too small at neutral ones, and its shifts of guests were 89% off. That of Si–H in silicon had the wrong sign, and no metal's line was checked."], "members": [{"member": "B_Be–v_O(+1)", "note": "The O is on or near a site of its own, 1.5 Å from the nearest part of the defect, and has 1 B at 1.53 Å and 3 Be at 1.71 to 1.74 Å.", "r²SCAN": 1.21, "HSE06": 1.23, "PBEsol": 1.23}, {"member": "Li_Be–v_O(+1)", "note": "The O is on or near a site of its own, 1.8 Å from the nearest part of the defect, and has 3 Be at 1.58 to 1.60 Å and 1 Li at 1.77 Å. Another O's initial-state shift in r²SCAN is the other way, +1.09 eV against this one's -0.45.", "r²SCAN": -0.36, "HSE06": -0.37, "PBEsol": -0.35}, {"member": "Li_Be–v_O(-1)", "note": "The O is on or near a site of its own, 1.8 Å from the nearest part of the defect, and has 3 Be at 1.58 Å and 1 Li at 1.83 Å.", "r²SCAN": -1.52, "HSE06": -1.54, "PBEsol": -1.5}], "agreement": {"margin": 0.1, "all methods": {"on_each_member's_sign": {"agree": 3, "disagree": 0}, "on_each_pair's_order": {"agree": 3, "disagree": 0}}, "HSE06 against r²SCAN": {"on_each_member's_sign": {"agree": 3, "disagree": 0}, "on_each_pair's_order": {"agree": 3, "disagree": 0}, "mean_difference": -0.00333, "mean_absolute_difference_as_percent_of_the_mean_size": 1.6, "mean_absolute_difference_in_changes_between_members_as_percent_of_their_mean_size": 1.5}, "PBEsol against r²SCAN": {"on_each_member's_sign": {"agree": 3, "disagree": 0}, "on_each_pair's_order": {"agree": 3, "disagree": 0}, "mean_difference": 0.0167, "mean_absolute_difference_as_percent_of_the_mean_size": 1.6, "mean_absolute_difference_in_changes_between_members_as_percent_of_their_mean_size": 0.4}}}, {"quantity": "the Be 1s shift of the defect's own Be, or else of the one whose bonds it changes most, or if our count of bonds finds none, of the one within 5.5 Å that has the largest initial-state shift, against its own site in the perfect crystal (or, if it's on none, the mean of the sites), in eV", "methods_and_checks": ["Each is a ΔSCF shift in VASP, with a whole core hole, on r²SCAN's structure in a cell of 224 sites, and is positive for a higher binding energy. A small v is a vacancy. This method missed its lab check: r²SCAN's shifts of hosts' atoms were a mean 56% off those measured for the same bonds at surfaces, at interfaces and in films, mostly too large at charged defects and too small at neutral ones, and its shifts of guests were 89% off. That of Si–H in silicon had the wrong sign, and no metal's line was checked. For Be 1s, r²SCAN's initial-state shifts are rough, and so are its screening parts. The whole shifts aren't affected."], "members": [{"member": "B_Be–v_O(+1)", "note": "The Be is on or near a site of its own, 1.7 Å from the nearest part of the defect, and has 3 O at 1.61 to 1.63 Å.", "r²SCAN": 0.46, "HSE06": 0.52, "PBEsol": 0.5}, {"member": "Li_Be–v_O(+1)", "note": "The Be is on or near a site of its own, 2.1 Å from the nearest part of the defect, and has 3 O at 1.54 to 1.55 Å.", "r²SCAN": 1.35, "HSE06": 1.39, "PBEsol": 1.35}, {"member": "Li_Be–v_O(-1)", "note": "The Be is on or near a site of its own, 1.6 Å from the nearest part of the defect, and has 3 O at 1.66 to 1.69 Å.", "r²SCAN": -1.37, "HSE06": -1.28, "PBEsol": -1.21}], "agreement": {"margin": 0.1, "all methods": {"on_each_member's_sign": {"agree": 3, "disagree": 0}, "on_each_pair's_order": {"agree": 3, "disagree": 0}}, "HSE06 against r²SCAN": {"on_each_member's_sign": {"agree": 3, "disagree": 0}, "on_each_pair's_order": {"agree": 3, "disagree": 0}, "mean_difference": 0.0633, "mean_absolute_difference_as_percent_of_the_mean_size": 6.0, "mean_absolute_difference_in_changes_between_members_as_percent_of_their_mean_size": 1.8}, "PBEsol against r²SCAN": {"on_each_member's_sign": {"agree": 3, "disagree": 0}, "on_each_pair's_order": {"agree": 3, "disagree": 0}, "mean_difference": 0.0667, "mean_absolute_difference_as_percent_of_the_mean_size": 6.3, "mean_absolute_difference_in_changes_between_members_as_percent_of_their_mean_size": 5.9}}}]}